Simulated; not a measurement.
{"formula": "Ag2SiTe3", "space_group": "P2_1/c", "property": "electric field gradients and quadrupole couplings", "method": {"name": "r²SCAN+rVV10", "program": "dft", "known_error": "In our tests on 74 crystals, 83 quadrupole couplings of various elements lay typically 10% from the measured ones, and within 25% four times in five, though small ones can be far off."}, "notes": ["The gradients are for atoms at rest. Vzz is the tensor's principal value of largest size. A site's number counts its element's sites in the structure's order.", "Spin–orbit coupling is left out, which can move the gradients at and beside Te. In our tests it moved some heavy elements' by next to nothing, and Bi's in Bi₂Se₃ by over half.", "The remaining notes are on the crystal's structure and ground state.", "r²SCAN+rVV10 puts Cu's and Ag's filled d levels too high, so such a compound's gap is typically 0.6 to 1.1 eV too narrow, and can close."], "caution": "Some of these results are doubtful; see the notes after them.", "values": {"sites": {"Ag1": {"Vzz_1e21_V_per_m2": 0.75, "asymmetry": 0.98}, "Ag2": {"Vzz_1e21_V_per_m2": 6.05, "asymmetry": 0.14, "Vzz_axis": "at 73° to its shortest bond (to Te)"}, "Si": {"Vzz_1e21_V_per_m2": -1.59, "asymmetry": 0.57}, "Te1": {"Vzz_1e21_V_per_m2": 36.0, "asymmetry": 0.46}, "Te2": {"Vzz_1e21_V_per_m2": -43.7, "asymmetry": 0.2}, "Te3": {"Vzz_1e21_V_per_m2": 41.1, "asymmetry": 0.99}}}, "structure": {"cell": {"a": 7.189, "b": 7.322, "c": 14.756, "beta": 117.59}, "sites": [["Ag", "4e", 0.0135, 0.1513, 0.3485], ["Ag", "4e", 0.2556, 0.5444, 0.763], ["Si", "4e", 0.3373, 0.6533, 0.5019], ["Te", "4e", 0.0153, 0.7381, 0.8479], ["Te", "4e", 0.3362, 0.1955, 0.0232], ["Te", "4e", 0.3885, 0.6933, 0.1614]], "relaxed_in": "r²SCAN+rVV10", "starting_structure": "a guess, made by putting other elements into another crystal's structure, and relaxing or resizing it with learned potentials"}, "ground_state": {"method": "r²SCAN+rVV10", "program": "dft", "energy_above_hull_meV_per_atom": 15, "magnetic_order": "none"}, "notes_on_the_results": {"notes": ["By Löwdin's projections, Ag1's d orbitals hold 9.89 electrons, and dxy + dx²−y² − (dxz + dyz)/2 − dz² is −0.01, with z along the axis of Vzz; Ag2's d orbitals hold 9.90 electrons, and dxy + dx²−y² − (dxz + dyz)/2 − dz² is −0.01, with z along the axis of Vzz. These counts move charge from anions to cations, so they compare only between sites with like neighbours, and to about 0.03 electron. A positive imbalance makes Vzz more positive, but uneven p orbitals, which aren't counted, often outweigh it.", "Where the asymmetry is near 1, Vzz's sign and axis say little."]}, "run_times": {"this_property": ["r²SCAN+rVV10 single point with electric field gradients (24 atoms, 75 k-points): 24 s on 16 vCPUs (AMD EPYC).", "r²SCAN+rVV10 single point (24 atoms, 75 k-points): 39 s on 16 vCPUs (AMD EPYC).", "Together these used 17 vCPU-minutes."]}}